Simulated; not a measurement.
{"series": "Adsorption of the compounds MMe3 on Si(100)-(2×1), with one H on each dimer atom", "what_changes": "the central atom M", "about": "These values are gathered from the members' own records, and the series may have further members that aren't given here. A pair of members is compared in the methods that have both. The methods disagree on it if two put it in opposite orders, each by more than any stated margin, and it's otherwise too close to tell if one is within that margin. Signs are counted likewise. A percentage is null where the mean size is within the margin. Agreement between methods doesn't show that they're right.", "quantities": [{"quantity": "adsorption energy, in eV", "methods_and_checks": ["Plane-wave PAW DFT, with one adsorbate in a periodic slab's cell. A learned potential proposed the poses, r²SCAN+rVV10 relaxed the best, and the other functionals took its lowest structure, which they relaxed again on metals and left as it was elsewhere, so another form may be lower in them. Each value is for the lowest structure found in which the adsorbate stays whole, counted from the clean slab and the free adsorbate, and is negative for binding. A member that reacted in every start, or in effect in its lowest structure, is missing. Reactions weren't searched for and no barrier was calculated, so a member with no remark on a lower product may be only metastable too. Members can also differ in their cell, as each one's coverage shows, and unlike surfaces in their slab's thickness and in how fully they're ended."], "members": [{"member": "BMe3", "note": "0.8 per nm²; no bond to the surface; its class is unchecked against measurements", "r²SCAN+rVV10": -0.28, "rev-vdW-DF2": -0.29, "RPBE-D3": -0.28, "HSE06-D3": -0.36, "ωB97M-V": -0.35}, {"member": "AlMe3", "note": "0.8 per nm²; Al partly bonded to the surface's H at 2.00 Å; counted from the monomer, though its vapour can be largely dimers; its class is unchecked against measurements", "r²SCAN+rVV10": -0.51, "rev-vdW-DF2": -0.49, "RPBE-D3": -0.44, "HSE06-D3": -0.64, "ωB97M-V": -0.58}, {"member": "GaMe3", "note": "0.8 per nm²; Ga partly bonded to the surface's H at 2.09 Å; the search also met a lower product of a reaction, at -0.64 eV in r²SCAN+rVV10; its class is unchecked against measurements", "r²SCAN+rVV10": -0.47, "rev-vdW-DF2": -0.43, "RPBE-D3": -0.39, "HSE06-D3": -0.58, "ωB97M-V": -0.52}, {"member": "InMe3", "note": "0.8 per nm²; In partly bonded to the surface's H at 2.24 Å; the search also met a lower product of a reaction, at -1.52 eV in r²SCAN+rVV10; its class is unchecked against measurements", "r²SCAN+rVV10": -0.5, "rev-vdW-DF2": -0.46, "RPBE-D3": -0.41, "HSE06-D3": -0.63, "ωB97M-V": -0.56}], "agreement": {"margin": 0.05, "all methods": {"on_each_member's_sign": {"agree": 4, "disagree": 0}, "on_each_pair's_order": {"agree": 3, "disagree": 0, "too_close_to_tell": 3}}, "rev-vdW-DF2 against r²SCAN+rVV10": {"on_each_member's_sign": {"agree": 4, "disagree": 0}, "on_each_pair's_order": {"agree": 3, "disagree": 0, "too_close_to_tell": 3}, "mean_difference": 0.0225, "mean_absolute_difference_as_percent_of_the_mean_size": 6.2, "mean_absolute_difference_in_changes_between_members_as_percent_of_their_mean_size": 23.6}, "RPBE-D3 against r²SCAN+rVV10": {"on_each_member's_sign": {"agree": 4, "disagree": 0}, "on_each_pair's_order": {"agree": 3, "disagree": 0, "too_close_to_tell": 3}, "mean_difference": 0.06, "mean_absolute_difference_as_percent_of_the_mean_size": 13.6, "mean_absolute_difference_in_changes_between_members_as_percent_of_their_mean_size": 38.9}, "HSE06-D3 against r²SCAN+rVV10": {"on_each_member's_sign": {"agree": 4, "disagree": 0}, "on_each_pair's_order": {"agree": 3, "disagree": 0, "too_close_to_tell": 3}, "mean_difference": -0.112, "mean_absolute_difference_as_percent_of_the_mean_size": 25.6, "mean_absolute_difference_in_changes_between_members_as_percent_of_their_mean_size": 23.6}, "ωB97M-V against r²SCAN+rVV10": {"on_each_member's_sign": {"agree": 4, "disagree": 0}, "on_each_pair's_order": {"agree": 3, "disagree": 0, "too_close_to_tell": 3}, "mean_difference": -0.0625, "mean_absolute_difference_as_percent_of_the_mean_size": 14.2, "mean_absolute_difference_in_changes_between_members_as_percent_of_their_mean_size": 9.7}}}]}